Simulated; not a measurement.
{"material": "R-3m CuInO₂(01-12) on Fm-3m PbSe(110)", "family": "junctions of semiconductors and insulators", "design": {"substrate": "PbSe", "film": "CuInO2", "fit": 1}, "method": "One abrupt interface between two stoichiometric slabs in vacuum, at 0 K, with the film strained to the substrate. Indices are on the axes of each space group's standard setting. Each crystal was relaxed beforehand in r²SCAN+rVV10 in VASP. The learned potential PET-MAD ranked its faces and endings, and with D3 chose the arrangement, and but for magnetic metals and some other magnets set the film's thinning and inner displacements and each slab's far face, which DFT holds as they are. r²SCAN+rVV10 in our DFT code (PAW, 480 eV, dipole correction) relaxed up to 6 Å on each side of the interface, and the same atoms of each slab alone, for up to three pairs of endings. The values are those of the pair with the highest work of separation less the cost of its two cuts, which is the potential's less what the bare slabs gain in DFT. Band edges are those of the unstrained bulk crystals in HSE06, plus any spin–orbit shift, lined up by the atoms' potentials in each slab's middle, and followed to the interface along any field there. The spin–orbit shifts of PbSe are HSE06's own, on that build. They're how far the whole zone's edges move, against the mean potential, when the coupling is turned on. The spin–orbit shifts of CuInO₂ are from r²SCAN in VASP.", "check_against_measurements": {"summary": "The valence offsets were compared with published measurements on 103 pairs, whatever face was measured, and the conduction offsets on 40, many of them derived from measured gaps. They were 0.91 and 0.93 eV off (root mean square). Half of the valence offsets were within 0.38 eV, but 19 missed by over 1 eV, and the worst by 3.9 eV. Sorted afterwards, those with a face that is said to be made neutral by a partly filled plane, or with a warning of a field, did no better than predicting no change, and those with a gap of over 6 eV were about 1.2 eV off. The work and the dipole are unchecked. About a fifth of the library was added after this comparison: most of its magnets, ordered alloys and semimetals, every crystal of over 24 atoms, and those with Pr, Nd or a noble gas.", "properties": {"valence offset": {"bar": "missed, with a mean error in a change of 0.92 eV, against a bar of 0.35 and 1.76 for predicting no change", "least_change_taken_as_resolved": "0.95 eV"}, "conduction offset": {"bar": "missed, with a mean error in a change of 0.70 eV, against a bar of 0.35 and 1.42 for predicting no change", "least_change_taken_as_resolved": "0.95 eV"}}}, "known_limit": "Our DFT code often warns that a k-mesh, which is shifted off Γ, lacks the crystal's symmetry. For 107 bulk crystals with that warning, the HSE06 gaps were within 0.1 eV of VASP's. Its effect on the slabs is untested.", "warnings": ["Nothing tests how far the two crystals would react in time, or whether this interface could be grown. Other faces, endings or oxygen contents can give very different values."], "caution": "Some of these results are doubtful; see the notes after them.", "substrate": {"formula": "PbSe", "space_group": "Fm-3m", "lattice_lengths_A": [6.145, 6.145, 6.145], "face": "(110)", "cells_in_the_ending": 1, "outer_planes_before_relaxing": "PbSe, PbSe at 2.2 Å", "on_the_relaxed_bare_face": "each element's outermost atom lies at a depth of 0.0 Å for Se and 0.0 Å for Pb", "hse06_gap_eV": 0.15, "r2scan_rvv10_gap_without_spin_orbit_coupling_eV": 0.57, "spin_orbit_coupling_included": true, "bare_ionisation_energy_eV": 4.62, "bare_electron_affinity_eV": 4.46}, "film": {"formula": "CuInO2", "space_group": "R-3m", "lattice_lengths_A": [3.299, 3.299, 17.358], "face": "(01-12)", "cells_in_the_ending": 1, "outer_planes_before_relaxing": "O, CuIn at 0.6 Å, O at 1.1 Å, O at 2.7 Å", "on_the_relaxed_bare_face": "each element's outermost atom lies at a depth of 0.0 Å for O, 0.6 Å for Cu and 0.6 Å for In", "note": "The lattice lengths are the unstrained crystal's, and the bare levels the strained film's.", "hse06_gap_eV": 1.68, "r2scan_rvv10_gap_without_spin_orbit_coupling_eV": 0.66, "spin_orbit_coupling_included": true, "bare_ionisation_energy_eV": 5.66, "bare_electron_affinity_eV": 3.97}, "fit": "4 cells of CuInO₂(01-12) on 3 of PbSe(110), with [01-1-1] along [001], in 80.1 Å² and 210 atoms; the film is strained by +0.9% and −1.2% in the plane and +0.1% along its normal", "values": {"valence_offset_eV": -0.76, "conduction_offset_eV": 0.76, "work_of_separation_J_per_m2": 1.02, "shortest_distance_across_A": 2.5, "interface_dipole_eV": 0.27, "alignment": "straddling (type I), with the lower conduction edge in PbSe and the higher valence edge in PbSe"}, "standard_errors": {}, "definitions": {"valence_offset_eV": "The film's valence edge less the substrate's.", "conduction_offset_eV": "The film's conduction edge less the substrate's.", "work_of_separation_J_per_m2": "The energy to part the interface into two relaxed slabs, with the film still strained.", "shortest_distance_across_A": "The shortest distance between an atom of the substrate and one of the film.", "interface_dipole_eV": "How far joining raises the film's levels against the substrate's, from where a common vacuum level puts them."}, "search": ["the learned potential PET-MAD, with D3's dispersion, relaxed 32 placings, and has a work of separation of 0.93 J/m² for this one", "PbSe ends, before relaxing and in one cell of its face, in PbSe, PbSe at 2.2 Å", "CuInO₂ ends, before relaxing and in one cell of its face, in O, CuIn at 0.6 Å, O at 1.1 Å, O at 2.7 Å"], "other_endings": [], "bonding": "shortest distance across 2.50 Å (O–Pb, the film's atom first); contacts within 1.17 times their covalent radii and 0.7 Å of both atoms' shortest: In–Se 3.7 per nm² at 2.71–2.78 Å, Cu–Pb 5.0 per nm² at 3.10–3.23 Å, In–Pb 1.2 per nm² at 3.35 Å", "structure": {"cell_A": [[0.0, 6.145, 0.0], [-13.036, 0.0, 0.0], [0.0, 0.0, 60.48]], "symbols": "Pb Se Pb Se Pb Se Pb Se Pb Se Pb Se Pb Se Pb Se Pb Se Pb Se Pb Se Pb Se Pb Se Pb Se Pb Se Pb Se Pb Se Pb Se Pb Se Pb Se Pb Se Pb Se Pb Se Pb Se Pb Se Pb Se Pb Se Pb Se Pb Se Pb Se Pb Se Pb Se Pb Se O Cu In O O Cu In O O Cu In O O Cu In O O Cu In O O Cu In O O Cu In O O Cu In O O Cu In O O Cu In O O Cu In O O Cu In O O Cu In O O Cu In O O Cu In O O Cu In O O Cu In O O Cu In O O Cu In O O Cu In O O Cu In O O Cu In O O Cu In O O Cu In O O Cu In O O Cu In O O Cu In O O Cu In O O Cu In O O Cu In O O Cu In O O Cu In O O Cu In O O Cu In O O Cu In O O Cu In O", "substrate_atoms": 66, "positions_from_the_learned_potential_A": [[-8.69, 0.2, 7.1], [-8.69, 2.99, 7.06], [-6.52, 3.08, 9.0], [-6.52, 6.14, 9.03], [-8.69, 0.03, 11.41], [-8.69, 3.04, 11.41], [-6.52, 3.07, 13.49], [-6.52, 0.0, 13.49], [-8.69, 0.0, 15.66], [-8.69, 3.07, 15.66], [-6.52, 3.07, 17.84], [-6.52, 0.0, 17.84], [-8.69, 0.0, 20.01], [-8.69, 3.07, 20.01], [-6.52, 3.07, 22.18], [-6.52, 0.0, 22.18], [-8.69, 6.13, 24.36], [-8.69, 3.07, 24.25], [-6.54, 3.06, 26.56], [-6.56, 6.11, 26.51], [-8.68, 6.08, 28.71], [-8.68, 2.96, 28.57], [-4.34, 0.2, 7.1], [-4.35, 2.99, 7.06], [-2.18, 3.08, 9.0], [-2.17, 6.14, 9.03], [-4.34, 0.03, 11.41], [-4.34, 3.04, 11.41], [-2.17, 3.07, 13.49], [-2.17, 0.0, 13.49], [-4.35, 0.0, 15.66], [-4.35, 3.07, 15.66], [-2.17, 3.07, 17.84], [-2.17, 0.0, 17.84], [-4.35, 0.0, 20.01], [-4.35, 3.07, 20.01], [-2.17, 3.07, 22.18], [-2.17, 0.0, 22.18], [-4.38, 6.14, 24.32], [-4.28, 3.07, 24.37], [-2.18, 3.1, 26.59], [-2.18, 0.0, 26.74], [-4.45, 6.14, 28.65], [-4.48, 3.07, 28.64], [-13.03, 0.2, 7.1], [-0.0, 2.99, 7.06], [-10.87, 3.08, 9.0], [-10.86, 6.14, 9.03], [-13.03, 0.03, 11.41], [-13.03, 3.04, 11.41], [-10.86, 3.07, 13.49], [-10.86, 0.0, 13.49], [0.0, 0.0, 15.66], [0.0, 3.07, 15.66], [-10.86, 3.07, 17.84], [-10.86, 0.0, 17.84], [0.0, 0.0, 20.01], [0.0, 3.07, 20.01], [-10.86, 3.07, 22.18], [-10.86, 0.0, 22.18], [-13.0, 6.14, 24.31], [-0.05, 3.07, 24.37], [-10.84, 3.06, 26.56], [-10.8, 6.11, 26.52], [-12.94, 6.13, 28.64], [-12.89, 3.08, 28.65], [-3.75, 1.38, 53.42], [-3.75, 5.79, 52.84], [-2.12, 2.53, 52.83], [-3.75, 3.99, 52.42], [-2.12, 2.37, 50.68], [-2.12, 0.63, 50.12], [-3.75, 3.72, 50.23], [-2.12, 5.02, 49.64], [-3.75, 3.27, 48.08], [-3.75, 1.52, 47.5], [-2.12, 4.6, 47.5], [-3.75, 5.92, 46.93], [-2.12, 4.17, 45.36], [-2.12, 2.43, 44.79], [-3.75, 5.5, 44.79], [-2.12, 0.68, 44.22], [-3.75, 5.08, 42.64], [-3.75, 3.33, 42.07], [-2.12, 0.26, 42.07], [-3.75, 1.58, 41.5], [-2.12, 5.98, 39.93], [-2.12, 4.23, 39.36], [-3.75, 1.16, 39.36], [-2.12, 2.48, 38.79], [-3.75, 0.73, 37.21], [-3.75, 5.13, 36.64], [-2.12, 2.06, 36.64], [-0.49, 3.38, 36.07], [-2.12, 1.68, 34.51], [-2.12, 6.09, 33.93], [-3.76, 3.01, 33.96], [-2.12, 4.33, 33.45], [-3.7, 2.57, 31.85], [-0.57, 0.76, 31.59], [-2.12, 3.95, 31.31], [-0.51, 5.23, 30.88], [-7.01, 1.38, 53.42], [-7.01, 5.79, 52.84], [-5.38, 2.53, 52.83], [-7.01, 3.99, 52.42], [-5.38, 2.37, 50.68], [-5.38, 0.63, 50.12], [-7.01, 3.72, 50.23], [-5.38, 5.02, 49.64], [-7.01, 3.27, 48.08], [-7.01, 1.52, 47.5], [-5.38, 4.6, 47.5], [-7.01, 5.92, 46.93], [-5.38, 4.17, 45.36], [-5.38, 2.43, 44.79], [-7.01, 5.5, 44.79], [-5.38, 0.68, 44.22], [-7.01, 5.08, 42.64], [-7.01, 3.33, 42.07], [-5.38, 0.26, 42.07], [-7.01, 1.58, 41.5], [-5.38, 5.98, 39.93], [-5.38, 4.23, 39.36], [-7.01, 1.16, 39.36], [-5.38, 2.48, 38.79], [-7.01, 0.73, 37.21], [-7.01, 5.13, 36.64], [-5.38, 2.06, 36.64], [-3.75, 3.38, 36.07], [-5.38, 1.64, 34.5], [-5.39, 6.05, 33.88], [-7.01, 2.96, 33.92], [-5.41, 4.29, 33.34], [-6.98, 2.47, 31.78], [-3.66, 0.76, 31.57], [-5.38, 3.83, 31.16], [-3.72, 5.22, 30.86], [-10.27, 1.38, 53.42], [-10.27, 5.79, 52.84], [-8.64, 2.53, 52.83], [-10.27, 3.99, 52.42], [-8.64, 2.37, 50.68], [-8.64, 0.63, 50.12], [-10.27, 3.72, 50.23], [-8.64, 5.02, 49.64], [-10.27, 3.27, 48.08], [-10.27, 1.52, 47.5], [-8.64, 4.6, 47.5], [-10.27, 5.92, 46.93], [-8.64, 4.17, 45.36], [-8.64, 2.43, 44.79], [-10.27, 5.5, 44.79], [-8.64, 0.68, 44.22], [-10.27, 5.08, 42.64], [-10.27, 3.33, 42.07], [-8.64, 0.26, 42.07], [-10.27, 1.58, 41.5], [-8.64, 5.98, 39.93], [-8.64, 4.23, 39.36], [-10.27, 1.16, 39.36], [-8.64, 2.48, 38.79], [-10.27, 0.73, 37.21], [-10.27, 5.13, 36.64], [-8.64, 2.06, 36.64], [-7.01, 3.38, 36.07], [-8.64, 1.62, 34.49], [-8.64, 6.02, 33.88], [-10.27, 2.96, 33.92], [-8.64, 4.26, 33.32], [-10.31, 2.48, 31.78], [-6.97, 0.68, 31.36], [-8.64, 3.79, 31.17], [-7.0, 5.13, 30.65], [-0.49, 1.38, 53.42], [-0.49, 5.79, 52.84], [-11.9, 2.53, 52.83], [-0.49, 3.99, 52.42], [-11.9, 2.37, 50.68], [-11.89, 0.63, 50.12], [-0.49, 3.72, 50.23], [-11.9, 5.02, 49.64], [-0.49, 3.27, 48.08], [-0.49, 1.52, 47.5], [-11.9, 4.6, 47.5], [-0.49, 5.92, 46.93], [-11.9, 4.17, 45.36], [-11.9, 2.43, 44.79], [-0.49, 5.5, 44.79], [-11.9, 0.68, 44.22], [-0.49, 5.08, 42.64], [-0.49, 3.33, 42.07], [-11.9, 0.26, 42.07], [-0.49, 1.58, 41.5], [-11.9, 5.98, 39.93], [-11.9, 4.23, 39.36], [-0.49, 1.16, 39.36], [-11.9, 2.48, 38.79], [-0.49, 0.73, 37.21], [-0.49, 5.13, 36.64], [-11.9, 2.06, 36.64], [-10.27, 3.38, 36.07], [-11.9, 1.64, 34.5], [-11.88, 6.05, 33.88], [-0.48, 3.02, 33.97], [-11.87, 4.29, 33.34], [-0.54, 2.57, 31.86], [-10.32, 0.68, 31.37], [-11.9, 3.84, 31.16], [-10.28, 5.14, 30.66]], "relaxed_positions_A": [[-8.69, 0.2, 7.1], [-8.69, 2.99, 7.06], [-6.52, 3.08, 9.0], [-6.52, 6.14, 9.03], [-8.69, 0.03, 11.41], [-8.69, 3.04, 11.41], [-6.52, 3.07, 13.49], [-6.52, 0.0, 13.49], [-8.69, 0.0, 15.66], [-8.69, 3.07, 15.66], [-6.52, 3.07, 17.84], [-6.52, 0.0, 17.84], [-8.69, 0.0, 20.01], [-8.69, 3.07, 20.01], [-6.52, 3.07, 22.18], [-6.52, 0.0, 22.18], [-8.69, 6.13, 24.35], [-8.69, 3.06, 24.27], [-6.54, 3.06, 26.56], [-6.57, 6.12, 26.49], [-8.68, 6.06, 28.71], [-8.68, 2.97, 28.59], [-4.34, 0.2, 7.1], [-4.35, 2.99, 7.06], [-2.18, 3.08, 9.0], [-2.17, 6.14, 9.03], [-4.34, 0.03, 11.41], [-4.34, 3.04, 11.41], [-2.17, 3.07, 13.49], [-2.17, 0.0, 13.49], [-4.35, 0.0, 15.66], [-4.35, 3.07, 15.66], [-2.17, 3.07, 17.84], [-2.17, 0.0, 17.84], [-4.35, 0.0, 20.01], [-4.35, 3.07, 20.01], [-2.17, 3.07, 22.18], [-2.17, 0.0, 22.18], [-4.38, 6.14, 24.31], [-4.29, 3.06, 24.38], [-2.17, 3.1, 26.57], [-2.18, -0.0, 26.71], [-4.43, 6.14, 28.63], [-4.47, 3.07, 28.66], [-13.03, 0.2, 7.1], [-0.0, 2.99, 7.06], [-10.87, 3.08, 9.0], [-10.86, 6.14, 9.03], [-13.03, 0.03, 11.41], [-13.03, 3.04, 11.41], [-10.86, 3.07, 13.49], [-10.86, 0.0, 13.49], [0.0, 0.0, 15.66], [0.0, 3.07, 15.66], [-10.86, 3.07, 17.84], [-10.86, 0.0, 17.84], [0.0, 0.0, 20.01], [0.0, 3.07, 20.01], [-10.86, 3.07, 22.18], [-10.86, 0.0, 22.18], [-13.0, 6.14, 24.31], [-0.05, 3.06, 24.38], [-10.84, 3.06, 26.57], [-10.8, 6.12, 26.5], [-12.96, 6.14, 28.62], [-12.9, 3.08, 28.67], [-3.75, 1.36, 53.42], [-3.75, 5.77, 52.84], [-2.12, 2.52, 52.83], [-3.75, 3.97, 52.42], [-2.12, 2.35, 50.68], [-2.12, 0.61, 50.12], [-3.75, 3.7, 50.23], [-2.12, 5.0, 49.64], [-3.75, 3.26, 48.08], [-3.75, 1.51, 47.51], [-2.12, 4.58, 47.51], [-3.75, 5.91, 46.93], [-2.12, 4.16, 45.36], [-2.12, 2.41, 44.79], [-3.75, 5.48, 44.79], [-2.12, 0.66, 44.22], [-3.75, 5.06, 42.65], [-3.75, 3.31, 42.08], [-2.12, 0.24, 42.07], [-3.75, 1.56, 41.5], [-2.12, 5.96, 39.93], [-2.12, 4.21, 39.36], [-3.75, 1.14, 39.36], [-2.12, 2.47, 38.79], [-3.75, 0.72, 37.22], [-3.75, 5.11, 36.64], [-2.12, 2.04, 36.64], [-0.49, 3.37, 36.07], [-2.12, 1.68, 34.51], [-2.12, 6.09, 33.95], [-3.76, 3.01, 33.96], [-2.12, 4.33, 33.45], [-3.7, 2.57, 31.85], [-0.58, 0.78, 31.56], [-2.12, 3.95, 31.31], [-0.52, 5.24, 30.88], [-7.01, 1.36, 53.42], [-7.01, 5.77, 52.84], [-5.38, 2.52, 52.83], [-7.01, 3.97, 52.42], [-5.38, 2.35, 50.68], [-5.38, 0.61, 50.12], [-7.01, 3.7, 50.23], [-5.38, 5.0, 49.64], [-7.01, 3.26, 48.08], [-7.01, 1.51, 47.51], [-5.38, 4.58, 47.51], [-7.01, 5.91, 46.93], [-5.38, 4.16, 45.36], [-5.38, 2.41, 44.79], [-7.01, 5.48, 44.79], [-5.38, 0.66, 44.22], [-7.01, 5.06, 42.65], [-7.01, 3.31, 42.08], [-5.38, 0.24, 42.07], [-7.01, 1.56, 41.5], [-5.38, 5.96, 39.93], [-5.38, 4.21, 39.36], [-7.01, 1.14, 39.36], [-5.38, 2.47, 38.79], [-7.01, 0.72, 37.22], [-7.01, 5.11, 36.64], [-5.38, 2.04, 36.64], [-3.75, 3.37, 36.07], [-5.38, 1.63, 34.5], [-5.4, 6.04, 33.89], [-7.01, 2.96, 33.92], [-5.41, 4.29, 33.34], [-6.98, 2.47, 31.78], [-3.66, 0.77, 31.54], [-5.37, 3.84, 31.16], [-3.72, 5.23, 30.86], [-10.27, 1.36, 53.42], [-10.27, 5.77, 52.84], [-8.64, 2.52, 52.83], [-10.27, 3.97, 52.42], [-8.64, 2.35, 50.68], [-8.64, 0.61, 50.12], [-10.27, 3.7, 50.23], [-8.64, 5.0, 49.64], [-10.27, 3.26, 48.08], [-10.27, 1.51, 47.51], [-8.64, 4.58, 47.51], [-10.27, 5.91, 46.93], [-8.64, 4.16, 45.36], [-8.64, 2.41, 44.79], [-10.27, 5.48, 44.79], [-8.64, 0.66, 44.22], [-10.27, 5.06, 42.65], [-10.27, 3.31, 42.08], [-8.64, 0.24, 42.07], [-10.27, 1.56, 41.5], [-8.64, 5.96, 39.93], [-8.64, 4.21, 39.36], [-10.27, 1.14, 39.36], [-8.64, 2.47, 38.79], [-10.27, 0.72, 37.22], [-10.27, 5.11, 36.64], [-8.64, 2.04, 36.64], [-7.01, 3.37, 36.07], [-8.64, 1.62, 34.49], [-8.64, 6.02, 33.89], [-10.27, 2.96, 33.92], [-8.64, 4.26, 33.32], [-10.31, 2.48, 31.78], [-6.96, 0.69, 31.34], [-8.64, 3.79, 31.17], [-7.01, 5.14, 30.66], [-0.49, 1.36, 53.42], [-0.49, 5.77, 52.84], [-11.9, 2.52, 52.83], [-0.49, 3.97, 52.42], [-11.9, 2.35, 50.68], [-11.9, 0.61, 50.12], [-0.49, 3.7, 50.23], [-11.9, 5.0, 49.64], [-0.49, 3.26, 48.08], [-0.49, 1.51, 47.51], [-11.9, 4.58, 47.51], [-0.49, 5.91, 46.93], [-11.9, 4.16, 45.36], [-11.9, 2.41, 44.79], [-0.49, 5.48, 44.79], [-11.9, 0.66, 44.22], [-0.49, 5.06, 42.65], [-0.49, 3.31, 42.08], [-11.9, 0.24, 42.07], [-0.49, 1.56, 41.5], [-11.9, 5.96, 39.93], [-11.9, 4.21, 39.36], [-0.49, 1.14, 39.36], [-11.9, 2.47, 38.79], [-0.49, 0.72, 37.22], [-0.49, 5.11, 36.64], [-11.9, 2.04, 36.64], [-10.27, 3.37, 36.07], [-11.9, 1.64, 34.5], [-11.88, 6.05, 33.89], [-0.48, 3.02, 33.96], [-11.87, 4.29, 33.34], [-0.54, 2.58, 31.86], [-10.32, 0.69, 31.35], [-11.91, 3.84, 31.16], [-10.28, 5.14, 30.67]], "largest_force_eV_per_A": 0.034}, "notes_on_the_results": {"warnings": ["Spin–orbit coupling may close or invert PbSe's gap, so its edges may be out by a few tenths of an eV.", "The comparison with measurements had no search of the whole zone, and took every spin–orbit shift from r²SCAN, so it doesn't test how the edges of PbSe are found here."]}, "run_times": ["structure search with the learned potential PET-MAD and D3 (210 atoms): 291 s on 16 vCPUs (AMD EPYC).", "r²SCAN+rVV10 potentials and edges of a bulk crystal in our DFT code, 2 runs (2 to 4 atoms): 4 to 5 s each on 16 vCPUs (AMD EPYC).", "HSE06 band edges of a bulk crystal in our DFT code, 2 runs (2 to 4 atoms): 6 to 9 s each on 16 vCPUs (AMD EPYC).", "r²SCAN+rVV10 relaxation of a slab in our DFT code, 3 runs (66 to 210 atoms): 52 to 767 s each on 16 vCPUs (AMD EPYC).", "r²SCAN+rVV10 single point of a slab in our DFT code, 3 runs (66 to 210 atoms): 73 to 386 s each on 16 vCPUs (AMD EPYC).", "HSE06 band edges of PbSe, at listed points and over the zone, in our DFT code (2 atoms): 9 s on 16 vCPUs (Intel Xeon).", "HSE06 band edges of PbSe over the zone, without and with spin–orbit coupling, each started from r²SCAN, in our DFT code (2 atoms): 41 s on 16 vCPUs (Intel Xeon).", "HSE06 band edges of CuInO₂, at listed points and over the zone, in our DFT code (4 atoms): 18 s on 16 vCPUs (Intel Xeon)."]}